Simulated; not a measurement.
{"property": "migration barrier, by several methods", "host": "HfO2", "host_structure": "monoclinic", "defect": "vacancy of Hf", "charge": -4, "unpaired_electrons": 0, "definition": "One hop of an atom of Hf into the fully charged vacancy, over the shortest distance between two sites of that element (in r²SCAN's perfect crystal, 3.31 Å), counted from the lower of its two ends. It had one elastic band, and no other path or form was sought, so it needn't be the barrier to long-range diffusion. That charge needn't be the stable one.", "in_every_method": "The structures are r²SCAN's, in fixed supercells on the host's r²SCAN lattice, and the other methods' values are at those. A method shares the doubts of those that it builds on. There is no zero-point, thermal or spin–orbit term, and the two functionals have no added dispersion term. The supercells have no spin polarisation. A charged cell has a uniform background, and no correction, which would nearly cancel in a barrier.", "check_against_measurements": "The measured barriers were in cubic halides, LiH, MgO and SrTiO₃, and all but one were under 1 eV, so they say little of other oxides, nitrides or higher charges, whose errors may be several times as large.", "methods": [{"method": "r²SCAN", "program": "dft", "how": "Plane-wave PAW DFT at 520 eV, in 240 sites. The structures were relaxed with Γ alone, and the value is from single points with one mean-value k-point.", "known_error": "It missed 18 measured barriers of vacancies in simple salts and oxides by 0.10 eV on average (at worst 0.34 too low).", "barrier_eV": 2.22, "energies_of_the_band's_images_as_relaxed_eV": [0.0, 0.71, 1.58, 2.22, 1.26, 0.27, 0.0]}, {"method": "HSE06", "program": "dft", "how": "r²SCAN's value, plus the change from r²SCAN to HSE06 in self-consistent single points, in 96 sites at 520 eV with 2×2×2 k-points.", "known_error": "It missed 18 measured barriers of vacancies in simple salts and oxides by 0.12 eV on average (at worst 0.38 too low).", "barrier_eV": 2.25}, {"method": "RPA+ on r²SCAN's orbitals", "program": "dft", "how": "r²SCAN's value, plus the change from r²SCAN to exact exchange with random-phase correlation and a local short-range correction, evaluated once on r²SCAN's orbitals. That is for the whole cell of 96 sites at 500 eV, without the cores' correlation, at the one k-point (½, ½, 0).", "known_error": "It missed 18 measured barriers of vacancies in simple salts and oxides by 0.09 eV on average (at worst 0.33 too low). Another k-point moved its change by up to 0.24 eV in a test with a small gap, and by 0.03 or less in four others.", "barrier_eV": 2.28, "each_run_with_its_scf": ["29.6 minutes on 60 vCPUs, with 37 GiB", "49.8 minutes on 60 vCPUs, with 37 GiB"]}, {"method": "RPA+ on HSE06's orbitals", "program": "dft", "how": "HSE06's value, plus the change from HSE06 to exact exchange with random-phase correlation and a local short-range correction, evaluated once on HSE06's orbitals. That is for the whole cell of 96 sites at 500 eV, without the cores' correlation, at the one k-point (½, ½, 0).", "known_error": "It missed 18 measured barriers of vacancies in simple salts and oxides by 0.09 eV on average (at worst 0.34 too low). Other k-points moved its change by up to 0.05 eV in five hops in Si and Ge.", "barrier_eV": 2.3, "each_run_with_its_scf": ["46.7 minutes on 60 vCPUs, with 59 GiB", "41.1 minutes on 60 vCPUs, with 60 GiB"]}, {"method": "CCSD(T) embedded in RPA+", "program": "dft", "how": "The value in RPA+ on HSE06's orbitals, plus the change when coupled cluster with singles, doubles and perturbative triples replaces it for 54 electrons on and around 1 Hf and 4 O, in the same cell and at the same k-point. It keeps about 8 to 11 virtual natural orbitals for each occupied one, with an MP2 correction for more. The rest of the crystal stays in RPA+.", "known_error": "It missed 18 measured barriers of vacancies in simple salts and oxides by 0.09 eV on average (at worst 0.34 too low). A larger region or more virtual orbitals moved it by up to 0.03 eV in five simple closed-shell hops.", "barrier_eV": 2.28, "each_run_with_its_scf_and_rpa": ["160.5 minutes on 60 vCPUs, with 60 GiB", "170.4 minutes on 60 vCPUs, with 60 GiB"]}], "warnings_in_those_runs": {"correlation_precision": "With these settings, the correlated method runs partly below double precision."}, "structures": {"about": "r²SCAN's places in the smaller cell, in Å, of the atoms near the change, at the minimum and then at the saddle, where like atoms are paired by nearness. A star marks CCSD(T)'s region.", "unit_cell_ang": [[5.114, 0.0, 0.0], [0.0, 5.182, 0.0], [-0.871, 0.0, 5.223]], "supercell_ang": [[-1.741, 0.0, 10.446], [9.357, 0.0, 5.223], [-0.871, 10.363, 5.223]], "atoms": ["Hf* 0.00 0.00 0.00 → 1.24 -0.64 1.25", "O* 0.44 0.67 1.81 → 0.52 0.85 2.09", "O* 1.64 -1.02 -0.12 → 1.79 -0.97 -0.57", "O* 1.14 -2.10 2.74 → 1.23 -2.05 2.65", "O* 1.01 1.61 -0.79 → 0.97 1.68 -0.76", "O -1.23 -1.55 1.08 → -0.87 -1.48 1.12", "O -0.80 -1.48 -1.54 → -0.88 -1.57 -1.72", "O -1.84 1.16 0.87 → -1.90 1.30 1.04", "O -1.27 1.06 -1.75 → -1.44 1.15 -1.87", "O 4.08 -1.67 0.94 → 3.75 -1.61 1.01", "O 3.53 1.27 0.81 → 3.31 1.15 0.88", "Hf 2.77 -2.54 -0.52 → 2.83 -2.67 -0.68", "Hf -0.54 -3.00 2.51 → -0.61 -3.05 2.50"]}, "run_times": ["r²SCAN relaxation of the crystal, in the DFT code (12 atoms): 32 s on 16 vCPUs (AMD EPYC).", "r²SCAN relaxation, in the DFT code, 4 runs (95 to 239 atoms): 31 to 73 s each on 16 vCPUs (AMD EPYC).", "r²SCAN elastic band, in the DFT code, 2 runs (95 to 239 atoms): 127 to 259 s each on 32 vCPUs (AMD EPYC).", "r²SCAN single point, in the DFT code, 4 runs (95 to 239 atoms): 40 to 97 s each on 16 vCPUs (AMD EPYC).", "HSE06 single point, in the DFT code, 2 runs (95 atoms): 214 to 234 s each on 16 vCPUs (AMD EPYC).", "RPA+ single point on r²SCAN's orbitals, in the DFT code, 2 runs (95 atoms): 1,776 to 2,986 s each on 60 vCPUs (AMD EPYC, Intel Xeon).", "RPA+ single point on HSE06's orbitals, in the DFT code, 2 runs (95 atoms): 2,469 to 2,801 s each on 60 vCPUs (AMD EPYC).", "CCSD(T) within RPA+ single point on HSE06's orbitals, in the DFT code, 2 runs (95 atoms): 9,631 to 10,226 s each on 60 vCPUs (Intel Xeon)."]}